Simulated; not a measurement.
{"title": "Si (adatom) + In (top layer) → Si (top layer) + In (adatom), on InN(10-10)", "sort": "incorporation of an adatom", "process": "epitaxy on InN from the vapour, or its doping, pretreatment or contamination", "equation": "Si (adatom) + In (top layer) → Si (top layer) + In (adatom)", "surface": "InN(10-10): the unreconstructed m-plane. It is clean.", "series": [{"series": "incorporation of an adatom, as the crystal changes (dopant: Si; its sublattice: cation sites; face: (10-10); cover: none)", "what_changes": "the crystal", "here": "InN"}, {"series": "incorporation of an adatom, as the dopant changes (its sublattice: cation sites; crystal: InN; face: (10-10); cover: none)", "what_changes": "the dopant", "here": "Si"}, {"series": "incorporation of an adatom, as the face changes (dopant: Si; its sublattice: cation sites; crystal: InN; cover: none)", "what_changes": "the face", "here": "(10-10)"}], "method": {"slab": "The slab has 6 atomic layers, and was built at the bulk's r²SCAN+rVV10 lattice constants. Its lowest two layers are held, as is the underside's ending of H. The top's reconstruction and cover were chosen, and weren't tested against others. For this record DFT relaxed all but the 48 held atoms of the slab's 113 (In₄₈SiN₄₈H₁₆), in a periodic cell of 14.15 by 11.41 Å at 90° (1.61 nm²) that is 22.5 Å high.", "dft": "Plane-wave PAW DFT in our DFT code, with a cutoff of 510 eV (around which the plane waves fade out), a 2×2 mesh of k-points shifted from Γ by 0.5 and 0.5 of a step, Gaussian smearing of 0.02 eV and a dipole correction. Structures were converged on r²SCAN+rVV10's own forces, to 0.03 eV/Å unless a doubt says otherwise, by our optimiser, in which a learned potential only chooses the next point. Each energy is then a single point with a search for lower electronic states, magnetic ones included. The values in HSE06-D3(BJ), rev-vdW-DF2 and RPBE are such single points on r²SCAN+rVV10's structures, and not those methods' own minima or saddles. RPBE has no dispersion term, so can put a state that dispersion binds, as it does a large adsorbed molecule, far too high.", "search": "Where a state's sites or forms were searched, that was done with the potential PET-MAD (PET-MAD-S 1.6, learned from r²SCAN without spin), with D3(BJ) added. DFT relaxed the lowest few, and its lowest is given, passing over any that were seen to have split or swapped atoms. A lower form may exist."}, "known_errors": ["This sort of energy hasn't been checked against measurements.", "On our structures, mostly of non-metals, VASP's single points repeated 133 of r²SCAN+rVV10's barriers to 0.008 eV on average (1% of their mean size), and 159 reaction energies to 0.012 eV (1%). A finer k-mesh moved such values by under 0.01 eV on average (under 1%), and by 0.17 eV at most.", "Energies are electronic ones, extrapolated to no smearing, with no zero-point, thermal or entropy terms and no spin–orbit coupling. They hold for this slab and coverage, and the slab's size wasn't varied for this case."], "values": [{"quantity": "incorporation energy", "definition": "The change in energy as an adatom of Si and one In atom of the top layer swap roles, which is negative where that is favoured. Each adatom is in the lowest place that was found near the site, other than those in which it enters the lattice, which can be lower. No path between the two was calculated.", "eV": {"r²SCAN+rVV10": -2.87, "HSE06-D3(BJ)": -2.74, "rev-vdW-DF2": -2.92, "RPBE": -2.93}, "agreement": "The slab's 3 methods with dispersion agree on the sign, and span 0.18 eV, or 6% of r²SCAN+rVV10's value. RPBE, without dispersion, has the same sign as r²SCAN+rVV10."}], "notes": ["HSE06-D3(BJ)'s values are less sure, since the program warned of the state “Si in the top layer, and the In atom that it displaced as an adatom nearby” (gap may close).", "In rev-vdW-DF2 the atoms' moments differ much from r²SCAN+rVV10's in the state “Si in the top layer, and the In atom that it displaced as an adatom nearby”.", "In RPBE the atoms' moments differ much from r²SCAN+rVV10's in the state “Si in the top layer, and the In atom that it displaced as an adatom nearby”."], "states": {"about": "All of these are r²SCAN+rVV10's, unless a key names another method. An atom's number is its place in the cell, and a bonded neighbour is any atom within about 1.3 times the sum of the covalent radii, which at a saddle can be a mere contact. Atoms' moments are Hirshfeld's. A slab's gap and edges are those of the whole thin slab at its k-points, surface states and underside included, so they aren't the material's own. Those points omit Γ, so they can overstate even the slab's gap, and serve only to compare states. The dipole is the whole cell's, and is positive where its positive end is on top.", "each": [{"state": "Si as an adatom", "formula": "In₄₈SiN₄₈H₁₆", "forms_relaxed_by_dft": 3, "bonded_neighbours_Å": {"Si113": "N6 1.64, In2 2.85", "In2": "N23 2.23, N22 2.23, Si113 2.85"}, "bader_charges_e": {"Si113": 1.16, "In2": 0.82}, "gap_eV": {"r²SCAN+rVV10": 0.69, "HSE06-D3(BJ)": 1.05}, "band_edges_from_the_vacuum_eV": {"r²SCAN+rVV10": {"highest_filled": -4.82, "lowest_empty": -4.13}, "HSE06-D3(BJ)": {"highest_filled": -4.91, "lowest_empty": -3.86}}, "dipole_e_Å": 0.54, "positions_Å": "In2 5.31 2.26 15.21; N6 5.31 5.39 14.96; N22 3.59 2.12 13.80; N23 7.03 2.12 13.80; Si113 5.31 4.80 16.49"}, {"state": "Si in the top layer, and the In atom that it displaced as an adatom nearby", "formula": "In₄₈SiN₄₈H₁₆", "forms_relaxed_by_dft": 6, "bonded_neighbours_Å": {"In113": "N15 2.23, In3 3.13, In19 3.45, In20 3.52", "Si2": "N6 1.65, N23 1.71, N22 1.73"}, "bader_charges_e": {"In113": 0.5, "Si2": 2.93}, "moments_muB": {"cell": 0.0, "In113": -0.27, "In3": -0.22}, "gap_eV": {"r²SCAN+rVV10": 0.16, "HSE06-D3(BJ)": 0.24}, "band_edges_from_the_vacuum_eV": {"r²SCAN+rVV10": {"highest_filled": -4.23, "lowest_empty": -4.07}, "HSE06-D3(BJ)": {"highest_filled": -4.07, "lowest_empty": -3.82}}, "dipole_e_Å": 0.67, "positions_Å": "Si2 5.29 2.97 14.16; In3 8.77 2.90 14.96; N6 5.30 4.59 14.46; N15 8.81 -0.71 14.82; In19 7.00 0.02 13.83; In20 10.63 -0.02 13.82; N22 3.79 2.19 13.83; N23 6.78 2.20 13.80; In113 8.75 0.35 16.78"}]}, "run_times": ["relaxations with the learned potential PET-MAD and D3(BJ), 2 runs (113 atoms): 150 to 197 s each on 8 vCPUs (AMD EPYC).", "r²SCAN+rVV10 relaxation in our DFT code, with the learned potential PET-MAD choosing the steps, 12 runs (113 atoms): 96 to 640 s each on 16 vCPUs (AMD EPYC).", "r²SCAN+rVV10 single point in our DFT code, with a search for lower electronic states, 12 runs (113 atoms): 247 to 1,032 s each on 16 vCPUs (AMD EPYC, Intel Xeon).", "rev-vdW-DF2 single point in our DFT code, with a search for lower electronic states, 2 runs (113 atoms): 158 to 406 s each on 16 vCPUs (AMD EPYC).", "RPBE single point in our DFT code, with a search for lower electronic states, 2 runs (113 atoms): 147 to 259 s each on 16 vCPUs (AMD EPYC).", "HSE06-D3(BJ) single point in our DFT code, with a search for lower electronic states, 2 runs (113 atoms): 26 to 41 s each on one H200."]}